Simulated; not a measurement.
{"formula": "Sc2IrPt3Sn4", "space_group": "P-4m2", "property": "orbital make-up of the electronic states", "method": {"name": "r²SCAN, with Löwdin's projections of the states", "program": "our DFT code", "known_error": "In our tests on 61 crystals, our DFT code and VASP agreed within 0.05 eV on a centre and 1 point on a share nine times in ten, but another choice of orbitals often changes a share by 10 to 60% of itself, and typically moves a centre by 0.1 eV, or by 0.3 for an early metal's d and 0.7 for a metal's p."}, "notes": ["Our DFT code projects the states on free atoms' orbitals, made orthogonal by Löwdin's method, and our own script averages over energy, so counts and shares are approximate.", "A shell's centre is the mean energy of the middle 80% of its filled states, over all its element's atoms, and its marks are the means around their 10% and 90% points. Its count includes its share of the bonds, so a formally empty shell has one too.", "Energies are from the Fermi level, and states are counted down to −12 eV, or −17 for Sc 3d, Sn 5s and Sn 5p. A shell may have gaps between its marks, so its centre is a mean and needn't be a level. Weight in a distant band can pull a mark far out, and the centre too.", "Densities of states are of both spins, and are converged to about 5%, except beside narrow peaks and in dips. Those at the Fermi level are averaged over about 0.1 eV, so beside a steep edge they take in its tail.", "The rest of the states lies in shells that aren't named, such as most elements' outer s, or in no orbital, as between the atoms. Most metals' empty p shells aren't projected on, so their neighbours' counts and shares take in part of that weight.", "The d shell of Sc is wide enough to take in part of the neighbours' states, so its weight in the filled states and at the Fermi level can be too high.", "These states are calculated without spin–orbit coupling, which would split Ir 5d, Pt 5d and Sn 5p."], "caution": "The crystal's structure or ground state is in some doubt; see the notes after the results.", "values": {"filled_shells": {"Sc 3d": {"electrons_per_atom": 1.7, "centre_eV": -1.74, "lower_mark_eV": -5.6, "upper_mark_eV": -0.2}, "Pt 5d": {"electrons_per_atom": 9.1, "centre_eV": -3.83, "lower_mark_eV": -5.5, "upper_mark_eV": -2.1}, "Ir 5d": {"electrons_per_atom": 8.2, "centre_eV": -2.9, "lower_mark_eV": -5.2, "upper_mark_eV": -1.3}, "Sn 5s": {"electrons_per_atom": 1.4, "centre_eV": -8.34, "lower_mark_eV": -10.7, "upper_mark_eV": -2.7}, "Sn 5p": {"electrons_per_atom": 2.9, "centre_eV": -3.88, "lower_mark_eV": -7.3, "upper_mark_eV": -0.7}}, "states_at_the_fermi_level_per_eV_per_atom": 0.56, "mean_states_per_eV_per_atom_in_ranges_from_the_fermi_level": {"−1.5 to 0 eV": 0.51, "−0.3 to 0 eV": 0.49, "0 to 0.3 eV": 0.51, "0 to 1.5 eV": 0.58}, "shares_at_the_fermi_level_percent": {"Sc 3d": 48, "Sn 5p": 23, "Pt 5d": 11, "Ir 5d": 8, "Sn 5s": 3, "the rest": 8}, "states_at_the_fermi_level_per_eV_per_atom_of_its_element": {"Sc 3d": 1.33, "Pt 5d": 0.2, "Ir 5d": 0.44, "Sn 5s": 0.044, "Sn 5p": 0.32}}, "structure": {"cell": {"a": 4.224, "c": 11.552}, "sites": [["Sc", "2g", 0, 0.5, 0.2136], ["Pt", "1a", 0, 0, 0], ["Pt", "2g", 0, 0.5, 0.6422], ["Ir", "1b", 0.5, 0.5, 0], ["Sn", "1c", 0.5, 0.5, 0.5], ["Sn", "1d", 0, 0, 0.5], ["Sn", "2g", 0, 0.5, 0.8613]], "relaxed_in": "r²SCAN", "starting_structure": "a guess, made by putting other elements into a known structure and scaling its cell"}, "ground_state": {"method": "r²SCAN", "program": "our DFT code", "energy_above_hull_meV_per_atom": 278, "magnetic_order": "none"}, "notes_on_the_results": {"notes": ["Within 1.5 eV of the Fermi level the density of states, per eV and atom and averaged over about 0.1 eV, is highest (1.43) at the upper end of that range. Within 1.5 eV of the Fermi level it is lowest (0.35) at +0.55 eV.", "The remaining notes are on the crystal's structure and ground state.", "The crystal's relaxation moved far from the starting structure."]}, "run_times": {"this_property": ["Our DFT code, r²SCAN single point with density of states (10 atoms, 243 k-points, 1,536-point k-mesh for the density of states): 36 s on 16 vCPUs (AMD EPYC)."]}}